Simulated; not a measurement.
{"formula": "RbHPo", "space_group": "Amm2", "property": "orbital make-up of the electronic states", "method": {"name": "r²SCAN+rVV10, with Löwdin's projections of the states", "program": "our DFT code", "known_error": "In our tests on 61 crystals, our DFT code and VASP agreed within 0.05 eV on a centre and 1 point on a share nine times in ten, but another choice of orbitals often changes a share by 10 to 60% of itself, and typically moves a centre by 0.1 eV, or by 0.3 for an early metal's d and 0.7 for a metal's p."}, "notes": ["Our DFT code projects the states on free atoms' orbitals, made orthogonal by Löwdin's method, and our own script averages over energy, so counts and shares are approximate.", "A shell's centre is the mean energy of the middle 80% of its filled states, over all its element's atoms, and its marks are the means around their 10% and 90% points. Its count includes its share of the bonds, so a formally empty shell has one too.", "Energies are from the Fermi level, and states are counted down to −12 eV, or −17 for Rb 4p and Po 6p. A shell may have gaps between its marks, so its centre is a mean and needn't be a level. Weight in a distant band can pull a mark far out, and the centre too.", "Densities of states are of both spins, and are converged to about 5%, except beside narrow peaks and in dips. Those at the Fermi level are averaged over about 0.1 eV, so beside a steep edge they take in its tail.", "The empty d shell of Rb isn't projected on, though those of Ca, Sr and Ba are. So the other atoms' figures take in part of that weight, and can read up to about a fifth higher than they would beside one of those three.", "The rest of the states lies in shells that aren't named, such as most elements' outer s, or in no orbital, as between the atoms. Most metals' empty p shells aren't projected on, so their neighbours' counts and shares take in part of that weight.", "These states are calculated without spin–orbit coupling, which would split Po 6p and Rb 4p.", "The remaining notes are on the crystal's structure and ground state.", "Rough estimates, from structures that learned potentials relaxed, put some other structures of this formula higher, and DFT didn't calculate them.", "Nearly all the compounds of Po from which the hull is built are copies of like elements' compounds, so a missing competing phase is likelier than usual."], "values": {"filled_shells": {"Rb 4p": {"electrons_per_atom": 6.0, "centre_eV": -11.37, "lower_mark_eV": -11.6, "upper_mark_eV": -11.2}, "H 1s": {"electrons_per_atom": 1.0, "centre_eV": -7.27, "lower_mark_eV": -7.3, "upper_mark_eV": -6.8}, "Po 6p": {"electrons_per_atom": 4.7, "centre_eV": -1.26, "lower_mark_eV": -2.9, "upper_mark_eV": -0.2}}, "states_at_the_fermi_level_per_eV_per_atom": 0.47, "mean_states_per_eV_per_atom_in_ranges_from_the_fermi_level": {"−1.5 to 0 eV": 0.64, "−0.3 to 0 eV": 0.86, "0 to 0.3 eV": 0.14, "0 to 1.5 eV": 0.074}, "shares_at_the_fermi_level_percent": {"Po 6p": 96, "the rest": 4}, "states_at_the_fermi_level_per_eV_per_atom_of_its_element": {"H 1s": 0.001, "Po 6p": 1.36}}, "structure": {"cell": {"a": 6.46, "b": 6.028, "c": 10.148}, "sites": [["Rb", "2a", 0, 0, 0], ["Rb", "2b", 0.5, 0, 0.3244], ["H", "4d", 0, 0.0625, 0.3002], ["Po", "4c", 0.2498, 0, 0.6619]], "relaxed_in": "r²SCAN+rVV10", "starting_structure": "a guess, made by putting other elements into another crystal's structure, with its cell estimated from like compounds, by learned potentials and a fit to DFT's volumes"}, "ground_state": {"method": "r²SCAN+rVV10", "program": "our DFT code", "energy_above_hull_meV_per_atom": 16, "magnetic_order": "none"}, "notes_on_the_results": {"notes": ["Within 1.5 eV of the Fermi level the density of states, per eV and atom and averaged over about 0.1 eV, is highest (1.07) at the lower end of that range. Within 1.5 eV of the Fermi level it is lowest (0.056) at the upper end of that range."]}, "run_times": {"this_property": ["Our DFT code, r²SCAN+rVV10 single point with density of states (6 atoms, 294 k-points, 1,690-point k-mesh for the density of states): 42 s on 16 vCPUs (Intel Xeon)."]}}